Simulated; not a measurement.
{"formula": "YPdIn6", "space_group": "P4/mmm", "property": "Bader charges", "method": {"name": "r²SCAN, with Bader's analysis of the density", "program": "our DFT code", "known_error": "In our tests on over 100 crystals, our DFT code's and VASP's mean charges of an element differed by 0.01 e in the median, and by about 0.3 e at most, in perchlorates, where our DFT code's match a calculation with all the electrons."}, "notes": ["Sites are numbered by element in the order of the structure's list, and are given only where an element's atoms differ by 0.05 e or more.", "A Bader charge is not an oxidation state: in a salt it's usually smaller, and in an alloy it also counts how the atoms share the space.", "Our own script averages the atoms' charges, and gives any maximum of the density on a bond between two like atoms of a non-metal or metalloid to those atoms.", "Electrons between the atoms, as in an electride, count as an atom's unless the density has a maximum there."], "structure": {"cell": {"a": 4.513, "c": 9.653}, "sites": [["Y", "1a", 0, 0, 0], ["Pd", "1b", 0, 0, 0.5], ["In", "2h", 0.5, 0.5, 0.1403], ["In", "4i", 0, 0.5, 0.3345]], "relaxed_in": "r²SCAN", "starting_structure": "a guess, made by putting other elements into a known structure and scaling its cell"}, "values": {"mean_charges_e": {"Y": 1.59, "Pd": -0.87, "In": -0.12}, "charges_of_unlike_sites_e": {"In1": -0.75, "In2": 0.2}, "mean_basin_volumes_Å3": {"Y": 21.0, "Pd": 21.5, "In": 25.7}}, "ground_state": {"method": "r²SCAN", "program": "our DFT code", "energy_above_hull_meV_per_atom": 146, "magnetic_order": "none"}, "run_times": {"this_property": ["Our DFT code, r²SCAN single point with Bader charges (8 atoms, 432 k-points): 18 s on 4 vCPUs (AMD EPYC)."]}}